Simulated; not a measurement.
{"formula": "AuI5", "space_group": "C2/c", "property": "Bader charges", "method": {"name": "r²SCAN+rVV10, with Bader's analysis of the density", "program": "our DFT code", "known_error": "In our tests on over 100 crystals, our DFT code's and VASP's mean charges of an element differed by 0.01 e in the median, and by about 0.3 e at most, in perchlorates, where our DFT code's match a calculation with all the electrons."}, "notes": ["Sites are numbered by element in the order of the structure's list, and are given only where an element's atoms differ by 0.05 e or more.", "A Bader charge is not an oxidation state: in a salt it's usually smaller, and in an alloy it also counts how the atoms share the space.", "Our own script averages the atoms' charges, and gives any maximum of the density on a bond between two like atoms of a non-metal or metalloid to those atoms.", "The values leave out spin–orbit coupling.", "The remaining notes are on the crystal's structure and ground state.", "With spin–orbit coupling a gap in r²SCAN+rVV10 is usually too narrow, so it needn't be nearer the real one than the gap without."], "caution": "The crystal's structure or ground state is in some doubt; see the notes after the results.", "structure": {"cell": {"a": 17.053, "b": 4.39, "c": 13.135, "beta": 108.17}, "sites": [["Au", "4c", 0.25, 0.25, 0], ["I", "4e", 0, -0.0024, 0.25], ["I", "8f", 0.1111, 0.38, 0.0408], ["I", "8f", 0.1797, 0.0324, 0.3151]], "relaxed_in": "r²SCAN+rVV10", "starting_structure": "a guess, made by putting other elements into another crystal's structure, and relaxing or resizing it with learned potentials"}, "values": {"mean_charges_e": {"Au": 0.12, "I": -0.02}, "charges_of_unlike_sites_e": {"I1": 0.06, "I2": -0.15, "I3": 0.06}, "mean_basin_volumes_Å3": {"Au": 24.4, "I": 41.8}}, "ground_state": {"method": "r²SCAN+rVV10", "program": "our DFT code", "energy_above_hull_meV_per_atom": 7, "magnetic_order": "none"}, "notes_on_the_results": {"notes": ["The remaining notes are on the crystal's structure and ground state.", "Learned potentials relaxed some other structures of this formula and put them higher, and DFT didn't calculate them, so one may still be lower.", "In our tests on compounds of Rh, Ir, Pd, Pt or Au with oxygen or a halogen, so narrow a gap in r²SCAN+rVV10 was typically 45 to 65% narrower than HSE06's, which may itself be too wide."]}, "run_times": {"this_property": ["Our DFT code, r²SCAN+rVV10 single point with Bader charges (12 atoms, 96 k-points): 29 s on 16 vCPUs (Intel Xeon)."]}}